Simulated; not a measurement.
{"property": "segregation of a dopant, solute or vacancy to a planar fault", "host": "C", "host_structure": "diamond-cubic", "fault": "intrinsic stacking fault on (1 1 1)", "guest": "S on a site of C, neutral", "series": ["Guests on sites of C at the intrinsic stacking fault on (1 1 1) in diamond-cubic C"], "definition": "A segregation energy is that of the cell with the guest at a site, less that with it at the reference, 10.6 Å from the fault's middle. A negative one means that the fault binds the guest. The record is for this charge alone, which needn't be the stable one.", "method": "r²SCAN in VASP 6.6.1, with plane waves and PAW, in a fixed periodic cell of 264 sites, in which the faults lie 23 Å apart and the guest 8.7 Å from its images. The learned potential PET-MAD, which knows no charge, relaxed 24 starts, with the guest or its neighbours pushed off each site. r²SCAN relaxed every atom, from each ideal site, and from six pushes of the guest or a neighbour, shaken and without symmetry. It took the PAW files C and S, and our own optimiser moved the atoms. Any Bader charges are critic2's, on VASP's grid, and any moments are within the PAW spheres. The plane waves had a cutoff of 500 eV, with Gaussian smearing of 0.01 eV, and energies are taken to zero width. The k-mesh was 3×3×1, shifted off Γ. Each final structure was run with and without spin, unless it had closed shells and a gap of over 0.4 eV, and the lower state kept. HSE06 and PBEsol repeated the main sites as single points on r²SCAN's structures, at 500 and 500 eV. The structures were scaled by 0.998 for PBEsol, which brings the pure host to that functional's own volume. HSE06 began from r²SCAN's spin, at the one k-point (¼, ¼, ¼) and with a coarser grid for the orbitals, and its energies add r²SCAN's change from those to its own mesh and grid. There is no spin–orbit coupling, and no vibration or temperature. Neighbours are listed out to 1.88 Å, or to 1.22 times the nearest one's distance if that is more. The clean fault's and the perfect crystal's values are from smaller cells, with their own meshes and cutoffs.", "known_errors": "No segregation energy has been checked against a measurement. Wider or longer cells moved ten guests' energies by 0.003 eV (3%) on average, and at most by 0.019. A search with about three times the starts, and harder shakes, changed one of 32 cases drawn at random by over 0.01 eV: an interstitial H, by 0.08. None of those guests had a lone pair. Any checks and tests that are quoted were made in another program, our DFT code, on like cells. On 33 cases in semiconductors, the two programs' segregation energies differed on average by 0.005 eV (2%) in r²SCAN and 0.004 (2%) in HSE06, and at most by 0.04 of 1.5 eV.", "doubts": ["Some of these results are doubtful; see the notes after them."], "sites": [{"height_ang": -0.26, "r2SCAN": {"without_the_guest": {"stacking": "hexagonal", "neighbours_ang": "3 C at 1.545, 1 C at 1.564"}, "neighbours_ang": "1 C at 1.647, 2 C at 1.688", "move_off_the_site_ang": 0.35, "bader_charge_e": 0.5, "gap_on_a_mesh_that_misses_the_band_edges_eV": 1.46}}, {"height_ang": -1.82, "r2SCAN": {"without_the_guest": {"stacking": "hexagonal", "neighbours_ang": "3 C at 1.543, 1 C at 1.564"}, "neighbours_ang": "1 C at 1.644, 2 C at 1.685, 1 C at 2.000", "move_off_the_site_ang": 0.35, "bader_charge_e": 0.5, "gap_on_a_mesh_that_misses_the_band_edges_eV": 1.45}}, {"height_ang": -2.34, "r2SCAN": {"without_the_guest": {"stacking": "cubic", "neighbours_ang": "4 C at 1.542"}, "neighbours_ang": "1 C at 1.670, 2 C at 1.677", "move_off_the_site_ang": 0.06, "bader_charge_e": 0.4, "gap_on_a_mesh_that_misses_the_band_edges_eV": 1.13}}, {"height_ang": -3.88, "r2SCAN": {"without_the_guest": {"stacking": "cubic", "neighbours_ang": "4 C at 1.541"}, "neighbours_ang": "1 C at 1.699, 1 C at 1.724, 2 C at 1.735", "move_off_the_site_ang": 0.2, "bader_charge_e": 0.6, "gap_on_a_mesh_that_misses_the_band_edges_eV": 1.15}}, {"height_ang": -10.05, "r2SCAN": {"without_the_guest": {"stacking": "cubic", "neighbours_ang": "4 C at 1.542"}, "neighbours_ang": "2 C at 1.720, 2 C at 1.735", "move_off_the_site_ang": 0.21, "bader_charge_e": 0.6, "gap_on_a_mesh_that_misses_the_band_edges_eV": 1.15}}, {"height_ang": 10.57, "role": "the reference", "stands_at_eV": 0.0, "r2SCAN": {"without_the_guest": {"stacking": "cubic", "neighbours_ang": "4 C at 1.542"}, "neighbours_ang": "2 C at 1.720, 2 C at 1.735", "move_off_the_site_ang": 0.21, "bader_charge_e": 0.6, "gap_on_a_mesh_that_misses_the_band_edges_eV": 1.14}}], "change_in_the_fault's_energy_for_each_percent_of_those_sites_mJ_per_m2": {"about": "It's an estimate for dilute guests spread at random, with no segregation. One part sums the energies on the 8 atomic planes of C nearest the fault, and is uncertain by about 1.2, from the reference alone. The other is from the fault's own stress, as each per cent changes the lattice by +0.499%, taken as alike along all axes.", "r2SCAN": -26.9, "its_parts": {"from_the_lattice": 28.9}}, "relaxation_volume_at_the_reference_from_the_cell's_pressure_r2SCAN_ang3": 8.5, "clean_fault_r2SCAN": {"energy_mJ_per_m2": 287, "expansion_along_the_normal_ang": 0.058, "volume_for_each_site_ang3": 5.66}, "perfect_crystal_r2SCAN": {"space_group": "Fd-3m (227)", "unstrained_cell_to_which_the_indices_refer": {"a_ang": 3.561, "b_ang": 3.561, "c_ang": 3.561, "alpha": 90.0, "beta": 90.0, "gamma": 90.0}, "bulk_modulus_at_fixed_shape_and_sites_GPa": 452, "unstrained_gap_on_its_own_denser_mesh_eV": 4.36}, "structures_r2SCAN": {"about": "The atoms are those nearest the guest, in Å from it, with z along the fault's normal.", "cell_ang": [[7.554, -4.361, 0.0], [0.0, 8.722, 0.0], [0.0, 0.0, 22.672]], "at_a_height_of_-0.26_ang": ["S 0.000 0.000 0.000", "C 0.314 0.181 -1.607", "C 0.287 -1.487 0.745", "C -1.144 0.992 0.745", "C 1.645 0.950 0.729", "C -0.999 -2.089 0.164", "C -2.309 0.180 0.164", "C 0.290 -1.316 -1.988", "C -0.994 0.909 -1.988", "C 1.550 -2.068 0.154", "C -1.016 2.376 0.154", "C 0.274 -1.331 2.269", "C -1.015 0.903 2.269", "C -0.975 -2.021 -1.409", "C -2.238 0.166 -1.409", "C -2.252 -1.300 0.685", "C 1.576 0.910 -1.995", "C 0.264 0.153 2.746", "C 1.545 2.337 0.154", "C 2.797 0.170 0.155"], "at_the_reference": ["S 0.000 0.000 0.000", "C -0.306 -0.177 1.682", "C 1.282 0.740 -0.876", "C -0.101 -1.609 -0.640", "C -1.444 0.718 -0.640", "C 1.055 -0.846 2.001", "C -0.205 1.337 2.001", "C 1.152 2.118 -0.181", "C 2.410 -0.061 -0.181", "C 1.140 -2.286 -0.114", "C -1.409 2.131 -0.114", "C -1.397 -2.265 -0.102", "C -2.660 -0.078 -0.102", "C -0.108 -1.520 -2.188", "C -1.370 0.666 -2.188", "C 1.203 0.695 -2.312", "C -1.508 -0.871 2.063", "C 1.079 2.043 1.401", "C 2.309 -0.087 1.401"]}, "notes_on_the_results": {"doubts": ["The lowest form found isn't the same at every site, so a lower one may have been missed at some."]}, "run_times": ["r²SCAN relaxation of the perfect crystal, in VASP (2 atoms): 87 s on 16 vCPUs (AMD EPYC).", "r²SCAN relaxation of a fault, with single points of it and of the perfect crystal, in VASP (22 atoms): 213 s on 32 vCPUs (AMD EPYC).", "a search of a guest's sites and forms on the learned potential PET-MAD (264 atoms): 356 s on 16 vCPUs (AMD EPYC).", "r²SCAN runs of the wide cell without a guest, in VASP, 2 runs (264 atoms): 840 to 15,160 s each on 32 vCPUs (AMD EPYC).", "r²SCAN relaxation and single point of a guest at one site, in VASP, 42 runs (264 atoms): 4,740 to 15,396 s each on 32 vCPUs (AMD EPYC, Intel Xeon).", "HSE06 single points on r²SCAN's structures, in VASP, 3 runs (264 atoms): 1,546 to 1,778 s each on 32 vCPUs (AMD EPYC).", "PBEsol search for the perfect crystal's volume, in VASP (2 atoms): 15 s on 16 vCPUs (AMD EPYC).", "PBEsol single points on r²SCAN's structures, in VASP, 3 runs (264 atoms): 392 to 481 s each on 32 vCPUs (AMD EPYC, Intel Xeon)."]}